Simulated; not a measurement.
{"series": "Selective deposition: each precursor on a layer of aniline on amorphous MoO₃ with 4.1 OH per nm² (a model of molybdenum's native oxide)", "what_changes": "the precursor", "about": "These values are gathered from the members' own records, and the series may have further members that aren't given here. A pair of members is compared in the methods that have both. The methods disagree on it if two put it in opposite orders, each by more than any stated margin, and it's otherwise too close to tell if one is within that margin. Signs are counted likewise. A percentage is null where the mean size is within the margin. Agreement between methods doesn't show that they're right.", "quantities": [{"quantity": "the whole precursor's adsorption energy on the full layer, in eV", "methods_and_checks": ["Plane-wave PAW DFT on slabs in the DFT code. Learned potentials proposed the structures, r²SCAN+rVV10 converged them, and any other method is a single point on those. Energies have no zero-point terms. Each member has the fastest of its searched reactions, by transition-state theory at 250 °C and 10 Pa, so the sort can change along the series. A product can fall back until its by-product leaves, or until a further step uses it up, which is assumed to take a second. An H atom that splits off an arriving molecule on a metal is assumed not to return. The layer is one packing in a small periodic cell, on an ideal slab, and a missing molecule repeats in every cell. A real layer has a range of gaps, and boundaries and dirt, and can spread aside to make room. A co-reactant can also change it, as by hydrolysing a silane's remaining ligands. So these numbers don't say whether a real film grows. No barrier in a layer has been checked against a measurement. Forty cases on layers were searched again, from another seed and with twice the effort. In r²SCAN+rVV10, 76 bound states moved by 0.06 eV on average (5% of the binding), and three were lower by 0.2 to 0.9 eV. 126 reactions' tops moved by 0.15 eV (13% of their mean distance from the gas's level): 12 were lower by 0.2 to 1.3 eV, and 14 higher by 0.2 to 1.0. So the fastest rate at 250 °C moved over a hundredfold on 17 of 75 faces. Both searches share their potentials and their rules for sites, and can miss the same path. These are calculated steps on ideal slabs, and no forecast of whether or where a film grows, even where the methods agree. A rule that we built on such steps called 22 of 50 published cases of selective deposition rightly (44%), where always saying “no selectivity” gets 25."], "members": [{"member": "Hf(NMe₂)₄ [tetrakis(dimethylamido)hafnium]", "r²SCAN+rVV10": -1.92, "rev-vdW-DF2": -1.5, "optB88-vdW": -2.03, "HSE06-D3(BJ)": -1.97}, {"member": "HfCl₄ [hafnium tetrachloride]", "r²SCAN+rVV10": -1.19, "rev-vdW-DF2": -1.03, "optB88-vdW": -1.3, "HSE06-D3(BJ)": -1.37}, {"member": "MoCl₅ [molybdenum pentachloride]", "r²SCAN+rVV10": -1.17, "rev-vdW-DF2": -1.04, "optB88-vdW": -1.33, "HSE06-D3(BJ)": -1.25}, {"member": "MoO₂Cl₂ [dichlorodioxomolybdenum]", "r²SCAN+rVV10": -0.9, "rev-vdW-DF2": -0.67, "optB88-vdW": -0.98, "HSE06-D3(BJ)": -0.87}, {"member": "Ru(tmm)(CO)₃ [tricarbonyl(trimethylenemethane)ruthenium]", "r²SCAN+rVV10": -0.78, "rev-vdW-DF2": -0.69, "optB88-vdW": -1.03, "HSE06-D3(BJ)": -0.86}]}, {"quantity": "the energy of the fastest reaction's top on the full layer, from the reactants, in eV"}, {"quantity": "the whole precursor's adsorption energy on the layer with one molecule missing, in eV", "methods_and_checks": ["Plane-wave PAW DFT on slabs in the DFT code. Learned potentials proposed the structures, r²SCAN+rVV10 converged them, and any other method is a single point on those. Energies have no zero-point terms. Each member has the fastest of its searched reactions, by transition-state theory at 250 °C and 10 Pa, so the sort can change along the series. A product can fall back until its by-product leaves, or until a further step uses it up, which is assumed to take a second. An H atom that splits off an arriving molecule on a metal is assumed not to return. The layer is one packing in a small periodic cell, on an ideal slab, and a missing molecule repeats in every cell. A real layer has a range of gaps, and boundaries and dirt, and can spread aside to make room. A co-reactant can also change it, as by hydrolysing a silane's remaining ligands. So these numbers don't say whether a real film grows. No barrier in a layer has been checked against a measurement. Forty cases on layers were searched again, from another seed and with twice the effort. In r²SCAN+rVV10, 76 bound states moved by 0.06 eV on average (5% of the binding), and three were lower by 0.2 to 0.9 eV. 126 reactions' tops moved by 0.15 eV (13% of their mean distance from the gas's level): 12 were lower by 0.2 to 1.3 eV, and 14 higher by 0.2 to 1.0. So the fastest rate at 250 °C moved over a hundredfold on 17 of 75 faces. Both searches share their potentials and their rules for sites, and can miss the same path. These are calculated steps on ideal slabs, and no forecast of whether or where a film grows, even where the methods agree. A rule that we built on such steps called 22 of 50 published cases of selective deposition rightly (44%), where always saying “no selectivity” gets 25."], "members": [{"member": "Hf(NMe₂)₄ [tetrakis(dimethylamido)hafnium]", "r²SCAN+rVV10": -1.86, "rev-vdW-DF2": -1.47, "optB88-vdW": -1.94, "HSE06-D3(BJ)": -1.92}, {"member": "HfCl₄ [hafnium tetrachloride]", "r²SCAN+rVV10": -1.37, "rev-vdW-DF2": -1.14, "optB88-vdW": -1.4, "HSE06-D3(BJ)": -1.18}, {"member": "MoCl₅ [molybdenum pentachloride]", "r²SCAN+rVV10": -1.87, "rev-vdW-DF2": -1.66, "optB88-vdW": -1.9, "HSE06-D3(BJ)": -1.88}, {"member": "MoO₂Cl₂ [dichlorodioxomolybdenum]", "r²SCAN+rVV10": -1.09, "rev-vdW-DF2": -0.87, "optB88-vdW": -1.14, "HSE06-D3(BJ)": -1.13}, {"member": "Ru(tmm)(CO)₃ [tricarbonyl(trimethylenemethane)ruthenium]", "r²SCAN+rVV10": -0.99, "rev-vdW-DF2": -0.86, "optB88-vdW": -1.22, "HSE06-D3(BJ)": -1.09}]}, {"quantity": "the energy of the fastest reaction's top on the layer with one molecule missing, from the reactants, in eV"}]}